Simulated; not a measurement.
{"material": "P-4m2 InGaSb₂(100) [zincblende (110)] on Pbam Bi₂Al₄O₉(010)", "family": "junctions of semiconductors and insulators", "design": {"substrate": "Bi2Al4O9", "film": "InGaSb2", "fit": 1}, "method": "One abrupt interface between two stoichiometric slabs in vacuum, at 0 K, with the film strained to the substrate. Indices are on the axes of each space group's standard setting. Each crystal was relaxed beforehand in r²SCAN+rVV10 in VASP. The learned potential PET-MAD ranked its faces and endings, and with D3 chose the arrangement, and but for magnetic metals and some other magnets set the film's thinning and inner displacements and each slab's far face, which DFT holds as they are. r²SCAN+rVV10 in our DFT code (PAW, 480 eV, dipole correction) relaxed up to 6 Å on each side of the interface, and the same atoms of each slab alone, for up to three pairs of endings. The values are those of the pair with the highest work of separation less the cost of its two cuts, which is the potential's less what the bare slabs gain in DFT. Band edges are those of the unstrained bulk crystals in HSE06, plus any spin–orbit shift from r²SCAN in VASP, lined up by the atoms' potentials in each slab's middle, and followed to the interface along any field there.", "check_against_measurements": {"summary": "The valence offsets were compared with published measurements on 103 pairs, whatever face was measured, and the conduction offsets on 40, many of them derived from measured gaps. They were 0.91 and 0.93 eV off (root mean square). Half of the valence offsets were within 0.38 eV, but 19 missed by over 1 eV, and the worst by 3.9 eV. Sorted afterwards, those with a face that is said to be made neutral by a partly filled plane, or with a warning of a field, did no better than predicting no change, and those with a gap of over 6 eV were about 1.2 eV off. The work and the dipole are unchecked. About a fifth of the library was added after this comparison: most of its magnets, ordered alloys and semimetals, every crystal of over 24 atoms, and those with Pr, Nd or a noble gas.", "properties": {"valence offset": {"bar": "missed, with a mean error in a change of 0.92 eV, against a bar of 0.35 and 1.76 for predicting no change", "least_change_taken_as_resolved": "0.95 eV"}, "conduction offset": {"bar": "missed, with a mean error in a change of 0.70 eV, against a bar of 0.35 and 1.42 for predicting no change", "least_change_taken_as_resolved": "0.95 eV"}}}, "warnings": ["Under this face, InGaSb₂'s ordered cell has planes with unlike shares of In and Ga, where a random alloy's are alike. So its bare levels and the values belong to this ordering and ending, and needn't be the alloy's.", "Only those faces of Bi₂Al₄O₉ that have small cells were tried, so it may have one of lower energy.", "InGaSb₂ is a small ordered cell, which stands for a crystal whose mixed atoms are usually disordered. Its gap and band edges may differ from a random one's by a few tenths of an eV.", "Nothing tests how far the two crystals would react in time, or whether this interface could be grown. Other faces, endings or oxygen contents can give very different values."], "caution": "Some of these results are doubtful; see the notes after them.", "substrate": {"formula": "Bi2Al4O9", "space_group": "Pbam", "lattice_lengths_A": [7.695, 8.102, 5.677], "face": "(010)", "cells_in_the_ending": 1, "outer_planes_before_relaxing": "Bi, O₂ at 0.3 Å, Al at 1.4 Å, O₂ at 2.1 Å", "on_the_relaxed_bare_face": "each element's outermost atom lies at a depth of 0.0 Å for Bi, 0.3 Å for O and 1.5 Å for Al", "hse06_gap_eV": 3.86, "r2scan_rvv10_gap_without_spin_orbit_coupling_eV": 3.17, "spin_orbit_coupling_included": true, "bare_ionisation_energy_eV": 6.43, "bare_electron_affinity_eV": 2.57}, "film": {"formula": "InGaSb2", "space_group": "P-4m2", "lattice_lengths_A": [4.445, 4.445, 6.388], "face": "(100)", "cells_in_the_ending": 1, "outer_planes_before_relaxing": "InSb, GaSb at 2.2 Å", "on_the_relaxed_bare_face": "each element's outermost atom lies at a depth of 0.0 Å for Sb, 0.7 Å for In and 2.4 Å for Ga", "note": "The lattice lengths are the unstrained crystal's, and the bare levels the strained film's.", "hse06_gap_eV": 0.11, "r2scan_rvv10_gap_without_spin_orbit_coupling_eV": 0.06, "spin_orbit_coupling_included": true, "bare_ionisation_energy_eV": 4.47, "bare_electron_affinity_eV": 4.36}, "fit": "3 cells of InGaSb₂(100) on 2 of Bi₂Al₄O₉(010), with [011] along [100], in 87.4 Å² and 210 atoms; the film is strained by +3.8% and −1.2% in the plane and −0.4% along its normal", "values": {"valence_offset_eV": 3.01, "conduction_offset_eV": -0.74, "work_of_separation_J_per_m2": 0.27, "shortest_distance_across_A": 2.25, "interface_dipole_eV": 1.05, "alignment": "straddling (type I), with the lower conduction edge in InGaSb₂ and the higher valence edge in InGaSb₂"}, "standard_errors": {}, "definitions": {"valence_offset_eV": "The film's valence edge less the substrate's.", "conduction_offset_eV": "The film's conduction edge less the substrate's.", "work_of_separation_J_per_m2": "The energy to part the interface into two relaxed slabs, with the film still strained.", "shortest_distance_across_A": "The shortest distance between an atom of the substrate and one of the film.", "interface_dipole_eV": "How far joining raises the film's levels against the substrate's, from where a common vacuum level puts them."}, "search": ["the learned potential PET-MAD, with D3's dispersion, relaxed 32 placings of 2 pairs of endings, and has a work of separation of 0.29 J/m² for this one", "Bi₂Al₄O₉ ends, before relaxing and in one cell of its face, in Bi, O₂ at 0.3 Å, Al at 1.4 Å, O₂ at 2.1 Å", "InGaSb₂ ends, before relaxing and in one cell of its face, in InSb, GaSb at 2.2 Å", "InGaSb₂'s indices are on its ordered cell's axes, and its (100) is the (110) face of its parent zincblende"], "other_endings": ["in the same DFT with InGaSb₂ ending in GaSb, InSb at 2.2 Å, which ranks 0.14 J/m² behind: valence offset +2.82 eV, conduction offset −0.92 eV, dipole +1.00 eV and work of separation 0.13 J/m², with a bare ionisation energy of 4.61 eV for InGaSb₂ and Ga–O nearest across (its joined cell's furthest atom, of Ga, moved 1.83 Å; less sure, for a rearranged joined cell)"], "bonding": "shortest distance across 2.25 Å (In–O, the film's atom first); contacts within 1.17 times their covalent radii and 0.7 Å of both atoms' shortest: In–O 3.4 per nm² at 2.25–2.33 Å, Sb–Bi 2.3 per nm² at 2.98–3.22 Å", "structure": {"cell_A": [[0.0, 7.695, 0.0], [-11.353, 0.0, 0.0], [0.0, 0.0, 57.6]], "symbols": "Bi O O Al O O Al Al O O O Al Bi O O O O Bi Al O O Al Al O O O Al Bi O O O O Bi Al O O Al Al O O O Al Bi O O O O Bi Al O O Al Al O O O Al Bi O O O O Bi Al O O Al Al O O O Al O O Bi Bi O O Al O O Al Al O O O Al Bi O O O O Bi Al O O Al Al O O O Al Bi O O O O Bi Al O O Al Al O O O Al Bi O O O O Bi Al O O Al Al O O O Al Bi O O O O Bi Al O O Al Al O O O Al O O Bi Ga Sb In Sb Ga Sb In Sb Ga Sb In Sb Ga Sb In Sb Ga Sb In Sb Ga Sb In Sb Ga Sb In Sb Ga Sb In Sb Ga Sb In Sb Ga Sb In Sb Ga Sb In Sb Ga Sb In Sb Ga Sb In Sb Ga Sb In Sb Ga Sb In Sb", "substrate_atoms": 150, "positions_from_the_learned_potential_A": [[-5.78, 1.95, 7.04], [-4.01, 2.85, 7.29], [-1.24, 3.17, 8.22], [-2.86, 2.62, 8.58], [-2.79, 0.83, 8.86], [-5.61, 0.73, 8.8], [-1.41, 7.64, 9.74], [-4.19, 7.62, 9.73], [-3.33, 3.44, 10.05], [-5.65, 6.53, 10.19], [-2.81, 6.43, 10.11], [-2.91, 4.88, 10.95], [-5.55, 2.69, 10.93], [-4.23, 0.92, 11.28], [-1.41, 0.93, 11.28], [-1.45, 4.78, 11.97], [-4.29, 4.86, 12.07], [-5.74, 6.42, 12.33], [-2.81, 1.15, 12.36], [-2.85, 2.78, 12.99], [-5.68, 2.75, 13.12], [-4.2, 3.85, 13.67], [-1.48, 3.85, 13.67], [-2.84, 0.0, 13.67], [-5.68, 4.95, 14.23], [-2.84, 4.91, 14.38], [-2.84, 6.55, 14.99], [-5.68, 1.28, 15.01], [-4.26, 2.87, 15.34], [-1.42, 2.87, 15.34], [-1.42, 6.72, 16.06], [-4.26, 6.72, 16.06], [-5.68, 5.13, 16.39], [-2.84, 2.7, 16.41], [-2.84, 1.06, 17.02], [-5.68, 1.1, 17.17], [-1.48, 0.0, 17.73], [-4.2, 0.0, 17.73], [-2.84, 3.85, 17.73], [-5.68, 6.59, 18.28], [-2.84, 6.64, 18.43], [-2.84, 4.99, 19.04], [-5.68, 2.56, 19.06], [-4.26, 0.97, 19.4], [-1.42, 0.97, 19.4], [-1.42, 4.82, 20.11], [-4.26, 4.82, 20.11], [-5.68, 6.41, 20.44], [-2.84, 1.14, 20.46], [-2.84, 2.79, 21.07], [-5.68, 2.75, 21.22], [-4.2, 3.85, 21.78], [-1.48, 3.85, 21.78], [-2.84, 0.0, 21.78], [-5.69, 4.93, 22.36], [-2.83, 4.9, 22.48], [-2.85, 6.54, 23.07], [-5.62, 1.27, 23.08], [-4.24, 2.89, 23.46], [-1.42, 2.92, 23.5], [-1.45, 6.73, 24.19], [-4.25, 6.74, 24.13], [-5.73, 5.0, 24.52], [-2.86, 2.82, 24.58], [-2.85, 1.21, 25.31], [-5.69, 1.13, 25.28], [-1.48, 0.04, 25.74], [-4.25, 0.01, 25.67], [-2.92, 4.14, 25.7], [-5.72, 6.71, 26.45], [-2.89, 6.87, 26.6], [-2.95, 5.17, 27.09], [-1.67, 4.89, 28.31], [-4.24, 5.07, 28.33], [-5.94, 6.29, 28.64], [-0.1, 1.95, 7.04], [-9.68, 2.85, 7.29], [-6.92, 3.17, 8.22], [-8.54, 2.62, 8.58], [-8.47, 0.83, 8.86], [-11.28, 0.73, 8.8], [-7.09, 7.64, 9.74], [-9.86, 7.62, 9.73], [-9.0, 3.44, 10.05], [-11.33, 6.53, 10.19], [-8.49, 6.43, 10.11], [-8.59, 4.88, 10.95], [-11.23, 2.69, 10.93], [-9.91, 0.92, 11.28], [-7.08, 0.93, 11.28], [-7.12, 4.78, 11.97], [-9.97, 4.86, 12.07], [-0.06, 6.42, 12.33], [-8.49, 1.15, 12.36], [-8.52, 2.78, 12.99], [0.0, 2.75, 13.12], [-9.88, 3.85, 13.67], [-7.15, 3.85, 13.67], [-8.51, 0.0, 13.67], [0.0, 4.95, 14.23], [-8.51, 4.91, 14.38], [-8.51, 6.55, 14.99], [0.0, 1.28, 15.01], [-9.93, 2.87, 15.34], [-7.1, 2.87, 15.34], [-7.1, 6.72, 16.06], [-9.93, 6.72, 16.06], [0.0, 5.13, 16.39], [-8.51, 2.7, 16.41], [-8.51, 1.06, 17.02], [0.0, 1.1, 17.17], [-7.15, 0.0, 17.73], [-9.88, 0.0, 17.73], [-8.51, 3.85, 17.73], [0.0, 6.59, 18.28], [-8.51, 6.64, 18.43], [-8.51, 4.99, 19.04], [0.0, 2.56, 19.06], [-9.93, 0.97, 19.4], [-7.1, 0.97, 19.4], [-7.1, 4.82, 20.11], [-9.93, 4.82, 20.11], [0.0, 6.41, 20.44], [-8.51, 1.14, 20.46], [-8.51, 2.79, 21.07], [0.0, 2.75, 21.22], [-9.88, 3.85, 21.78], [-7.15, 3.85, 21.78], [-8.51, 0.0, 21.78], [-11.35, 4.93, 22.38], [-8.52, 4.89, 22.47], [-8.53, 6.53, 23.06], [-0.0, 1.34, 23.16], [-9.92, 2.93, 23.52], [-7.08, 2.79, 23.37], [-7.12, 6.73, 24.12], [-9.92, 6.68, 24.21], [-0.05, 5.03, 24.51], [-8.43, 2.77, 24.5], [-8.53, 1.2, 25.33], [-0.01, 1.13, 25.3], [-7.13, 0.01, 25.65], [-9.92, 0.02, 25.73], [-7.97, 4.18, 25.43], [-0.05, 6.88, 26.63], [-8.5, 6.82, 26.62], [-8.46, 5.03, 26.84], [-7.38, 4.75, 28.24], [-10.1, 4.51, 27.14], [-11.13, 5.72, 28.43], [-11.29, 4.48, 49.72], [-10.06, 6.73, 50.56], [-11.03, 0.21, 48.14], [-10.11, 2.87, 47.99], [-11.04, 4.12, 45.83], [-10.0, 6.6, 45.83], [-11.07, 0.26, 43.62], [-10.14, 2.91, 43.62], [-11.04, 4.12, 41.4], [-10.0, 6.6, 41.4], [-11.07, 0.26, 39.19], [-10.14, 2.91, 39.19], [-11.04, 4.12, 36.98], [-10.0, 6.6, 36.98], [-11.09, 0.26, 34.76], [-10.04, 2.88, 34.84], [-10.97, 4.0, 32.64], [-9.93, 6.52, 32.58], [-11.34, 0.54, 30.87], [-10.38, 3.08, 30.22], [-3.72, 1.92, 49.72], [-2.49, 4.16, 50.56], [-3.46, 5.34, 48.14], [-2.54, 0.31, 47.99], [-3.48, 1.56, 45.83], [-2.43, 4.03, 45.83], [-3.5, 5.39, 43.62], [-2.57, 0.35, 43.62], [-3.48, 1.56, 41.4], [-2.43, 4.03, 41.4], [-3.5, 5.39, 39.19], [-2.57, 0.35, 39.19], [-3.48, 1.56, 36.98], [-2.43, 4.03, 36.98], [-3.47, 5.35, 34.67], [-2.59, 0.34, 34.75], [-3.51, 1.41, 32.46], [-2.32, 3.88, 32.49], [-2.96, 5.34, 30.15], [-2.68, 0.46, 30.12], [-7.5, 7.05, 49.72], [-6.28, 1.6, 50.56], [-7.24, 2.77, 48.14], [-6.32, 5.44, 47.99], [-7.26, 6.69, 45.83], [-6.21, 1.47, 45.83], [-7.29, 2.83, 43.62], [-6.35, 5.48, 43.62], [-7.26, 6.69, 41.4], [-6.21, 1.47, 41.4], [-7.29, 2.83, 39.19], [-6.35, 5.48, 39.19], [-7.26, 6.69, 36.98], [-6.21, 1.47, 36.98], [-7.18, 2.76, 34.63], [-6.34, 5.46, 34.88], [-7.2, 6.79, 32.73], [-6.25, 1.53, 32.24], [-7.65, 3.56, 30.18], [-5.73, 5.05, 31.43]], "relaxed_positions_A": [[-5.78, 1.95, 7.04], [-4.01, 2.85, 7.29], [-1.24, 3.17, 8.22], [-2.86, 2.62, 8.58], [-2.79, 0.83, 8.86], [-5.61, 0.73, 8.8], [-1.41, 7.64, 9.74], [-4.19, 7.62, 9.73], [-3.33, 3.44, 10.05], [-5.65, 6.53, 10.19], [-2.81, 6.43, 10.11], [-2.91, 4.88, 10.95], [-5.55, 2.69, 10.93], [-4.23, 0.92, 11.28], [-1.41, 0.93, 11.28], [-1.45, 4.78, 11.97], [-4.29, 4.86, 12.07], [-5.74, 6.42, 12.33], [-2.81, 1.15, 12.36], [-2.85, 2.78, 12.99], [-5.68, 2.75, 13.12], [-4.2, 3.85, 13.67], [-1.48, 3.85, 13.67], [-2.84, 0.0, 13.67], [-5.68, 4.95, 14.23], [-2.84, 4.91, 14.38], [-2.84, 6.55, 14.99], [-5.68, 1.28, 15.01], [-4.26, 2.87, 15.34], [-1.42, 2.87, 15.34], [-1.42, 6.72, 16.06], [-4.26, 6.72, 16.06], [-5.68, 5.13, 16.39], [-2.84, 2.7, 16.41], [-2.84, 1.06, 17.02], [-5.68, 1.1, 17.17], [-1.48, 0.0, 17.73], [-4.2, 0.0, 17.73], [-2.84, 3.85, 17.73], [-5.68, 6.59, 18.28], [-2.84, 6.64, 18.43], [-2.84, 4.99, 19.04], [-5.68, 2.56, 19.06], [-4.26, 0.97, 19.4], [-1.42, 0.97, 19.4], [-1.42, 4.82, 20.11], [-4.26, 4.82, 20.11], [-5.68, 6.41, 20.44], [-2.84, 1.14, 20.46], [-2.84, 2.79, 21.07], [-5.68, 2.75, 21.22], [-4.2, 3.85, 21.78], [-1.48, 3.85, 21.78], [-2.84, 0.0, 21.78], [-5.69, 4.94, 22.35], [-2.83, 4.91, 22.47], [-2.85, 6.54, 23.08], [-5.62, 1.27, 23.11], [-4.24, 2.88, 23.45], [-1.42, 2.92, 23.49], [-1.44, 6.75, 24.18], [-4.25, 6.76, 24.12], [-5.73, 5.04, 24.54], [-2.87, 2.82, 24.58], [-2.85, 1.22, 25.31], [-5.69, 1.13, 25.31], [-1.48, 0.05, 25.75], [-4.26, 0.0, 25.68], [-2.93, 4.17, 25.67], [-5.72, 6.67, 26.4], [-2.88, 6.86, 26.6], [-2.97, 5.16, 27.09], [-1.68, 4.87, 28.29], [-4.26, 5.06, 28.31], [-5.96, 6.28, 28.7], [-0.1, 1.95, 7.04], [-9.68, 2.85, 7.29], [-6.92, 3.17, 8.22], [-8.54, 2.62, 8.58], [-8.47, 0.83, 8.86], [-11.28, 0.73, 8.8], [-7.09, 7.64, 9.74], [-9.86, 7.62, 9.73], [-9.0, 3.44, 10.05], [-11.33, 6.53, 10.19], [-8.49, 6.43, 10.11], [-8.59, 4.88, 10.95], [-11.23, 2.69, 10.93], [-9.91, 0.92, 11.28], [-7.08, 0.93, 11.28], [-7.12, 4.78, 11.97], [-9.97, 4.86, 12.07], [-0.06, 6.42, 12.33], [-8.49, 1.15, 12.36], [-8.52, 2.78, 12.99], [0.0, 2.75, 13.12], [-9.88, 3.85, 13.67], [-7.15, 3.85, 13.67], [-8.51, 0.0, 13.67], [0.0, 4.95, 14.23], [-8.51, 4.91, 14.38], [-8.51, 6.55, 14.99], [0.0, 1.28, 15.01], [-9.93, 2.87, 15.34], [-7.1, 2.87, 15.34], [-7.1, 6.72, 16.06], [-9.93, 6.72, 16.06], [0.0, 5.13, 16.39], [-8.51, 2.7, 16.41], [-8.51, 1.06, 17.02], [0.0, 1.1, 17.17], [-7.15, 0.0, 17.73], [-9.88, 0.0, 17.73], [-8.51, 3.85, 17.73], [0.0, 6.59, 18.28], [-8.51, 6.64, 18.43], [-8.51, 4.99, 19.04], [0.0, 2.56, 19.06], [-9.93, 0.97, 19.4], [-7.1, 0.97, 19.4], [-7.1, 4.82, 20.11], [-9.93, 4.82, 20.11], [0.0, 6.41, 20.44], [-8.51, 1.14, 20.46], [-8.51, 2.79, 21.07], [0.0, 2.75, 21.22], [-9.88, 3.85, 21.78], [-7.15, 3.85, 21.78], [-8.51, 0.0, 21.78], [-11.35, 4.94, 22.37], [-8.52, 4.9, 22.46], [-8.53, 6.53, 23.07], [0.0, 1.35, 23.19], [-9.91, 2.93, 23.52], [-7.09, 2.78, 23.36], [-7.12, 6.75, 24.11], [-9.92, 6.7, 24.2], [-0.05, 5.07, 24.53], [-8.42, 2.77, 24.51], [-8.54, 1.2, 25.33], [-0.01, 1.15, 25.33], [-7.13, 0.0, 25.67], [-9.93, 0.02, 25.75], [-7.93, 4.18, 25.43], [-0.06, 6.85, 26.6], [-8.51, 6.82, 26.61], [-8.46, 5.03, 26.84], [-7.43, 4.77, 28.26], [-10.11, 4.5, 27.04], [-11.11, 5.64, 28.43], [-11.29, 4.46, 49.68], [-10.07, 6.71, 50.51], [-11.04, 0.19, 48.1], [-10.11, 2.86, 47.95], [-11.05, 4.11, 45.78], [-10.0, 6.58, 45.78], [-11.08, 0.25, 43.57], [-10.15, 2.9, 43.57], [-11.05, 4.11, 41.36], [-10.0, 6.58, 41.36], [-11.08, 0.25, 39.14], [-10.15, 2.9, 39.14], [-11.05, 4.11, 36.93], [-10.0, 6.58, 36.93], [-11.1, 0.25, 34.71], [-10.05, 2.86, 34.78], [-10.98, 4.0, 32.59], [-9.93, 6.5, 32.54], [-11.37, 0.51, 30.87], [-10.37, 3.03, 30.17], [-3.73, 1.9, 49.68], [-2.5, 4.15, 50.51], [-3.47, 5.32, 48.1], [-2.55, 0.29, 47.95], [-3.48, 1.54, 45.78], [-2.44, 4.01, 45.78], [-3.51, 5.38, 43.57], [-2.58, 0.33, 43.57], [-3.48, 1.54, 41.36], [-2.44, 4.01, 41.36], [-3.51, 5.38, 39.14], [-2.58, 0.33, 39.14], [-3.48, 1.54, 36.93], [-2.44, 4.01, 36.93], [-3.48, 5.35, 34.65], [-2.61, 0.34, 34.68], [-3.52, 1.43, 32.4], [-2.33, 3.9, 32.46], [-2.98, 5.36, 30.12], [-2.68, 0.5, 30.03], [-7.51, 7.03, 49.68], [-6.29, 1.58, 50.51], [-7.25, 2.75, 48.1], [-6.33, 5.42, 47.95], [-7.27, 6.67, 45.78], [-6.22, 1.45, 45.78], [-7.3, 2.81, 43.57], [-6.36, 5.46, 43.57], [-7.27, 6.67, 41.36], [-6.22, 1.45, 41.36], [-7.3, 2.81, 39.14], [-6.36, 5.46, 39.14], [-7.27, 6.67, 36.93], [-6.22, 1.45, 36.93], [-7.18, 2.74, 34.58], [-6.35, 5.45, 34.83], [-7.19, 6.78, 32.7], [-6.28, 1.51, 32.17], [-7.63, 3.48, 30.19], [-5.73, 5.02, 31.39]], "largest_force_eV_per_A": 0.115}, "notes_on_the_results": {"warnings": ["r²SCAN inverts InGaSb₂'s bands, at least with spin–orbit coupling, so its shifts are those of its p and s levels at Γ, which were told apart once beforehand. Its edges are less sure for that.", "The joined cell has rearranged, moving an atom of O in Bi₂Al₄O₉ by 1.2 Å and an atom of Sb in InGaSb₂ by 1.3 Å, and another search could end elsewhere."]}, "run_times": ["structure search with the learned potential PET-MAD and D3 (210 atoms): 670 s on 16 vCPUs (AMD EPYC).", "r²SCAN+rVV10 potentials and edges of a bulk crystal in our DFT code, 2 runs (4 to 30 atoms): 4 to 7 s each on 16 vCPUs (AMD EPYC).", "HSE06 band edges of a bulk crystal in our DFT code (30 atoms): 16 s on 60 vCPUs (AMD EPYC).", "HSE06 band edges of a bulk crystal in our DFT code (4 atoms): 6 s on 16 vCPUs (AMD EPYC).", "r²SCAN+rVV10 relaxation of a slab in our DFT code, 6 runs (60 to 210 atoms): 57 to 2,599 s each on 16 vCPUs (AMD EPYC, Intel Xeon).", "r²SCAN+rVV10 single point of a slab in our DFT code, 5 runs (60 to 210 atoms): 52 to 458 s each on 16 vCPUs (AMD EPYC, Intel Xeon)."]}